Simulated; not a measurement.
{"formula": "V23C6", "space_group": "Fm-3m", "property": "orbital make-up of the electronic states", "method": {"name": "r²SCAN, with Löwdin's projections of the states", "program": "our DFT code", "known_error": "In our tests on 61 crystals, our DFT code and VASP agreed within 0.05 eV on a centre and 1 point on a share nine times in ten, but another choice of orbitals often changes a share by 10 to 60% of itself, and typically moves a centre by 0.1 eV, or by 0.3 for an early metal's d and 0.7 for a metal's p."}, "notes": ["Our DFT code projects the states on free atoms' orbitals, made orthogonal by Löwdin's method, and our own script averages over energy, so counts and shares are approximate.", "A shell's centre is the mean energy of the middle 80% of its filled states, over all its element's atoms, and its marks are the means around their 10% and 90% points. Its count includes its share of the bonds, so a formally empty shell has one too.", "Energies are from the Fermi level, and states are counted down to −17 eV. A shell may have gaps between its marks, so its centre is a mean and needn't be a level. Weight in a distant band can pull a mark far out, and the centre too.", "Densities of states are of both spins, and are converged to about 5%, except beside narrow peaks and in dips. Those at the Fermi level are averaged over about 0.1 eV, so beside a steep edge they take in its tail.", "The rest of the states lies in shells that aren't named, such as most elements' outer s, or in no orbital, as between the atoms. Most metals' empty p shells aren't projected on, so their neighbours' counts and shares take in part of that weight."], "caution": "The crystal's structure or ground state is in some doubt; see the notes after the results.", "structure": {"cell": {"a": 10.955}, "sites": [["V", "4a", 0, 0, 0], ["V", "8c", 0.25, 0.25, 0.25], ["V", "32f", 0.3852, 0.3852, 0.3852], ["V", "48h", 0, 0.172, 0.172], ["C", "24e", 0.274, 0, 0]], "relaxed_in": "r²SCAN", "starting_structure": "a guess, made by putting other elements into another crystal's structure, and relaxing or resizing it with learned potentials"}, "values": {"filled_shells": {"V 3d": {"electrons_per_atom": 3.9, "centre_eV": -1.77, "lower_mark_eV": -4.5, "upper_mark_eV": -0.4}, "C 2p": {"electrons_per_atom": 3.5, "centre_eV": -4.38, "lower_mark_eV": -5.8, "upper_mark_eV": -2.3}}, "states_at_the_fermi_level_per_eV_per_atom": 0.81, "mean_states_per_eV_per_atom_in_ranges_from_the_fermi_level": {"−1.5 to 0 eV": 1.02, "−0.3 to 0 eV": 0.83, "0 to 0.3 eV": 0.66, "0 to 1.5 eV": 0.79}, "shares_at_the_fermi_level_percent": {"V 3d": 88, "C 2p": 2, "the rest": 10}, "states_at_the_fermi_level_per_eV_per_atom_of_its_element": {"V 3d": 0.9, "C 2p": 0.069}}, "ground_state": {"method": "r²SCAN", "program": "our DFT code", "energy_above_hull_meV_per_atom": 17, "magnetic_order": "antiferromagnetic", "kind_of_order_is_decided_in_this_method": false}, "notes_on_the_results": {"notes": ["Within 1.5 eV of the Fermi level the density of states, per eV and atom and averaged over about 0.1 eV, is highest (1.27) at the lower end of that range. Within 1.5 eV of the Fermi level it is lowest (0.61) at +0.25 eV.", "The remaining notes are on the crystal's structure and ground state.", "The magnetic order is undecided, since the lowest states are too close to rank with confidence. DFT often gives a metal weak moments that the real one lacks, so this one's may not be real."]}, "run_times": {"this_property": ["Our DFT code, r²SCAN single point with density of states (29 atoms, 6×6×6 k-mesh, 11×11×11 k-mesh for the density of states, spin-polarised): 5.9 min on 16 vCPUs (AMD EPYC)."]}}